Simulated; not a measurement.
{"formula": "FrCuCl3", "space_group": "C2/c", "property": "orbital make-up of the electronic states", "method": {"name": "r²SCAN+rVV10, with Löwdin's projections of the states", "program": "our DFT code", "known_error": "In our tests on 61 crystals, our DFT code and VASP agreed within 0.05 eV on a centre and 1 point on a share nine times in ten, but another choice of orbitals often changes a share by 10 to 60% of itself, and typically moves a centre by 0.1 eV, or by 0.3 for an early metal's d and 0.7 for a metal's p."}, "notes": ["Our DFT code projects the states on free atoms' orbitals, made orthogonal by Löwdin's method, and our own script averages over energy, so counts and shares are approximate.", "A shell's centre is the mean energy of the middle 80% of its filled states, over all its element's atoms, and its marks are the means around their 10% and 90% points. Its count includes its share of the bonds, so a formally empty shell has one too.", "Energies are from the valence-band top, and states are counted down to −12 eV, or −17 for Cl 3p. A shell may have gaps between its marks, so its centre is a mean and needn't be a level. Weight in a distant band can pull a mark far out, and the centre too.", "The shares of the highest filled and the lowest empty state are means over any states that are degenerate with them. Those within 0.3 eV can differ, since a flatter band nearby can outweigh that state.", "The rest of the states lies in shells that aren't named, such as most elements' outer s, or in no orbital, as between the atoms. Most metals' empty p shells aren't projected on, so their neighbours' counts and shares take in part of that weight.", "The values leave out spin–orbit coupling.", "The remaining notes are on the crystal's structure and ground state.", "Nearly all the compounds of Fr from which the hull is built are copies of like elements' compounds, so a missing competing phase is likelier than usual.", "Without a U, the gap in r²SCAN+rVV10 of a compound with moments on an open d shell can be several times too narrow.", "r²SCAN+rVV10 can choose the wrong magnetic order, or give one to a crystal that really has none."], "structure": {"cell": {"a": 7.29, "b": 12.346, "c": 6.074, "beta": 94.83}, "sites": [["Fr", "4e", 0, 0.3367, 0.25], ["Cu", "4a", 0, 0, 0], ["Cl", "4e", 0, 0.855, 0.25], ["Cl", "8f", 0.2352, 0.0818, 0.2153]], "relaxed_in": "r²SCAN+rVV10", "starting_structure": "a guess, made by putting other elements into another crystal's structure, with its cell estimated from like compounds, by learned potentials and a fit to DFT's volumes"}, "values": {"filled_shells": {"Cu 3d": {"electrons_per_atom": 9.4, "centre_eV": -2.21, "lower_mark_eV": -4.0, "upper_mark_eV": -0.6}, "Cl 3p": {"electrons_per_atom": 5.6, "centre_eV": -2.25, "lower_mark_eV": -4.4, "upper_mark_eV": -0.7}}, "shares_within_0.3_eV_of_the_valence_band_top_percent": {"Cl 3p": 50, "Cu 3d": 47, "the rest": 2}, "shares_within_0.3_eV_of_the_conduction_band_bottom_percent": {"Cu 3d": 53, "Cl 3p": 44, "the rest": 3}, "shares_of_the_highest_filled_state_percent": {"Cl 3p": 52, "Cu 3d": 46, "the rest": 2}, "shares_of_the_lowest_empty_state_percent": {"Cu 3d": 54, "Cl 3p": 43, "the rest": 3}}, "ground_state": {"method": "r²SCAN+rVV10", "program": "our DFT code", "energy_above_hull_meV_per_atom": 0, "magnetic_order": "antiferromagnetic"}, "run_times": {"this_property": ["Our DFT code, r²SCAN+rVV10 single point with density of states (20 atoms, 60 k-points, 360-point k-mesh for the density of states, spin-polarised): 2.2 min on 16 vCPUs (Intel Xeon)."]}}